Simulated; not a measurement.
{"material": "amorphous Al₃₈Mg₃₂La₂₁Si₉ oxide", "family": "silicate, aluminate and oxynitride glasses", "design": {"Al": 38, "Mg": 32, "Sr": 0, "La": 21, "Y": 0, "Sc": 0, "Ta": 0, "Ti": 0, "nitrogen": 0}, "nominal_atomic_percent": {"Al": 15.93, "Mg": 13.42, "La": 8.8, "Si": 3.77, "O": 58.07}, "method": "One small cell of this glass, which a learned potential quenched from the melt. r²SCAN in the DFT code relaxed the atoms without spin, in a cell whose volume the potential had set, and HSE06 was run on the result. A gap lies between a cell's highest filled and lowest empty levels at Γ, so tail and defect states count. The formation energy is from the elements' crystals and O₂ and N₂ molecules, with no correction. The quench is many orders of magnitude faster than any real melt's, and the glass has no hydrogen or pores, so a deposited film may be denser or lighter. This composition may crystallise or unmix when it is really melted.", "check_against_measurements": "None of these values has been checked against measurements.", "atoms_in_the_cell": {"Al": 13, "La": 7, "Mg": 11, "O": 47, "Si": 3}, "shows_crystalline_order": false, "formation_energy_ev_per_atom": -3.144, "r2scan_gap_ev": 3.797, "hse06_gap_ev": 4.852, "relaxation": {"converged": true, "steps": 6, "energy_change_ev": -0.065, "largest_force_left_ev_per_angstrom": 0.048}, "structure_from_the_learned_potential": {"cubic_cell_side_angstrom": 10.185, "positions_angstrom": {"Al": [[8.283, 4.338, 6.948], [9.912, 1.434, 2.852], [0.026, 3.949, 4.578], [2.247, 6.846, 6.968], [3.076, 3.183, 4.702], [6.045, 3.228, 2.0], [1.387, 3.853, 7.353], [0.554, 8.006, 9.059], [3.186, 2.844, 9.384], [7.25, 9.191, 5.282], [5.335, 7.937, 0.307], [2.356, 7.798, 1.212], [5.353, 0.854, 5.774]], "La": [[9.298, 3.532, 0.031], [5.832, 7.319, 7.543], [6.313, 1.117, 9.633], [7.515, 6.236, 3.683], [9.821, 1.068, 7.25], [3.037, 0.588, 2.008], [3.129, 10.077, 8.09]], "Mg": [[6.992, 0.16, 2.776], [7.525, 2.599, 4.671], [9.628, 8.793, 2.829], [1.572, 6.376, 3.88], [1.773, 3.718, 2.018], [6.17, 4.83, 9.653], [9.871, 0.048, 0.29], [3.114, 5.616, 9.495], [5.562, 3.223, 7.166], [9.438, 7.828, 6.117], [4.179, 8.019, 4.652]], "O": [[1.784, 7.075, 9.918], [0.485, 2.214, 1.484], [0.636, 4.799, 3.218], [3.534, 4.749, 4.116], [5.178, 6.701, 3.529], [4.962, 6.408, 9.703], [2.965, 9.36, 3.989], [8.783, 0.382, 1.987], [2.653, 2.431, 3.21], [2.376, 5.235, 7.666], [8.129, 5.678, 10.134], [0.486, 8.086, 4.477], [5.357, 1.139, 7.509], [3.926, 8.615, 1.089], [3.665, 1.26, 9.992], [5.771, 9.033, 9.178], [6.812, 5.028, 7.677], [6.745, 0.8, 4.679], [0.581, 7.34, 7.428], [9.15, 6.986, 2.065], [4.839, 4.562, 1.815], [6.985, 3.294, 0.479], [3.515, 7.831, 7.677], [2.842, 6.417, 2.287], [7.518, 2.794, 6.588], [1.167, 9.051, 1.555], [2.038, 2.381, 8.073], [4.679, 3.627, 8.873], [7.708, 8.73, 3.655], [6.946, 3.863, 3.355], [4.413, 2.365, 5.51], [0.879, 9.753, 8.905], [2.303, 4.005, 0.177], [9.822, 3.867, 7.823], [0.658, 0.292, 3.741], [7.484, 7.375, 5.837], [6.869, 7.711, 1.13], [9.386, 2.462, 4.157], [2.695, 6.963, 5.323], [5.412, 9.191, 5.729], [9.151, 8.167, 9.863], [9.022, 4.96, 5.442], [8.601, 9.63, 6.36], [1.566, 10.022, 6.184], [1.471, 3.501, 5.596], [5.699, 1.451, 1.958], [8.785, 1.368, 9.338]], "Si": [[8.333, 7.12, 0.661], [1.483, 9.439, 4.674], [4.174, 5.579, 2.904]]}}, "structure_relaxed_by_dft": {"cubic_cell_side_angstrom": 10.185, "positions_angstrom": {"Al": [[8.293, 4.335, 6.937], [9.927, 1.438, 2.851], [0.03, 3.947, 4.577], [2.246, 6.838, 6.974], [3.066, 3.158, 4.694], [6.058, 3.211, 2.003], [1.393, 3.855, 7.362], [0.56, 8.011, 9.067], [3.188, 2.844, 9.383], [7.25, 9.183, 5.287], [5.315, 7.966, 0.299], [2.356, 7.786, 1.219], [5.353, 0.845, 5.767]], "La": [[9.286, 3.553, 0.041], [5.82, 7.304, 7.549], [6.319, 1.124, 9.626], [7.554, 6.244, 3.694], [9.837, 1.086, 7.237], [3.018, 0.579, 1.991], [3.164, 10.057, 8.097]], "Mg": [[7.008, 0.127, 2.754], [7.528, 2.579, 4.657], [9.648, 8.805, 2.827], [1.575, 6.373, 3.878], [1.781, 3.727, 2.018], [6.162, 4.833, 9.677], [9.879, 0.071, 0.286], [3.12, 5.616, 9.509], [5.586, 3.208, 7.17], [9.457, 7.862, 6.129], [4.155, 7.999, 4.641]], "O": [[1.778, 7.059, 9.932], [0.48, 2.216, 1.464], [0.634, 4.803, 3.219], [3.543, 4.717, 4.11], [5.187, 6.686, 3.54], [4.975, 6.417, 9.714], [2.953, 9.344, 3.986], [8.8, 0.374, 1.982], [2.607, 2.412, 3.213], [2.382, 5.231, 7.682], [8.027, 5.739, 10.181], [0.486, 8.067, 4.472], [5.371, 1.146, 7.496], [3.91, 8.624, 1.097], [3.659, 1.259, 9.993], [5.675, 9.056, 9.139], [6.827, 5.024, 7.674], [6.737, 0.787, 4.663], [0.58, 7.332, 7.44], [9.13, 7.022, 2.051], [4.857, 4.556, 1.808], [6.984, 3.275, 0.468], [3.503, 7.822, 7.693], [2.855, 6.403, 2.291], [7.547, 2.782, 6.572], [1.169, 9.036, 1.559], [2.033, 2.384, 8.081], [4.692, 3.617, 8.875], [7.731, 8.73, 3.67], [6.963, 3.853, 3.347], [4.412, 2.351, 5.492], [0.895, 9.76, 8.929], [2.304, 4.008, 0.176], [9.825, 3.873, 7.833], [0.644, 0.266, 3.734], [7.497, 7.383, 5.85], [6.873, 7.883, 1.107], [9.396, 2.462, 4.157], [2.698, 6.923, 5.328], [5.396, 9.176, 5.729], [9.15, 8.193, 9.857], [9.028, 4.962, 5.433], [8.588, 9.65, 6.373], [1.554, 9.98, 6.185], [1.465, 3.502, 5.604], [5.708, 1.427, 1.945], [8.793, 1.393, 9.333]], "Si": [[8.3, 7.187, 0.664], [1.477, 9.428, 4.674], [4.19, 5.56, 2.909]]}}, "run_times": ["a learned potential's quench at 7 K/ps in LAMMPS, 4 melts to a run, 4 runs (398 to 403 atoms): 3,916 to 4,003 s each on 4 vCPUs (AMD EPYC).", "a learned potential's quench of 6 small cells in LAMMPS (81 atoms): 186 s on 4 vCPUs (AMD EPYC).", "r²SCAN relaxation, 6 runs (79 to 81 atoms): 38 to 96 s each on 16 vCPUs (AMD EPYC).", "r²SCAN single point, 6 runs (79 to 81 atoms): 9 to 10 s each on 16 vCPUs (AMD EPYC).", "HSE06 single point, 6 runs (79 to 81 atoms): 20 to 23 s each on 16 vCPUs (AMD EPYC)."]}